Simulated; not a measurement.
{"property": "how strain changes a point defect's energies", "host": "monoclinic HfO2", "formula": "HfO2", "defect": "In on a site of Hf paired with In on a site of Hf", "symbol": "In_Hf–In_Hf", "method": "Plane-wave PAW DFT, in a supercell of 144 sites with one k-point away from Γ, Gaussian smearing of 0.01 eV and no symmetry, at 0 K and without vibrations, dispersion or spin–orbit coupling. Each charge starts from its own lowest site, structure and spin, which a search of many sites, rebonded shapes and random moves had found in r²SCAN and HSE06, without strain and with an older build. HSE06 relaxed the atoms to 0.005 eV/Å without strain, and to 0.01 at each strain of the series. DD-r²SCAN and r²SCAN each moved the atoms again, without strain. Each method has its own lattice and elastic constants, and its cutoff's middle is 510 eV in HSE06, 570 eV in DD-r²SCAN and 570 eV in r²SCAN. DD-r²SCAN is a dielectric-dependent global hybrid on r²SCAN, whose 22.0% of exact exchange is the inverse of r²SCAN's optical permittivity. Each relaxed cell was searched for lower electronic states. A strained one starts from the unstrained structure and magnetic order, so another form may come lower under strain. Dipoles come from the stress less the perfect supercell's, averaged over the defect's own symmetry. Charged formation energies have Kumagai and Oba's correction, with r²SCAN's static permittivity and its slope in the strain. Their dipoles take the band edge's own slope, in place of the program's estimated offset.", "known_error": "Against measurements, and as a share of their mean size, HSE06 missed the volumes of 12 dopants in Si, Ge, GaAs and diamond by 20% on average, the pressure shifts of 16 levels in Si, Ge, GaAs and InP by 19%, and the traceless dipoles of 6 defects in Si and diamond by 26%, with every clear sign right. Most of those levels' shifts are largely the band's own. No other host was checked, and so no oxide or nitride.", "definitions": "Strain and stress are positive in tension. The conventional cell's a lies along x and its b in the plane of x and y, and tensors are listed as xx, yy, zz, yz, xz and xy. The elastic dipole is minus the formation energy's slope in the strain, with the atoms' chemical potentials fixed. The relaxation volume is that energy's slope in the pressure, where 1 Å³ is 6.24 meV/GPa. It's the crystal's change of volume at a fixed number of sites. An atom's listed neighbours are only its nearest, and may leave out bonds that are over about a tenth longer. A charged defect's values depend on where its electrons go, and have the Fermi level tied to the valence band's top unless they name the conduction band. Where a strain splits either edge, dipoles and slopes take its mean, while the series takes the highest valence state and the lowest conduction one. Under biaxial strain the crystal is a film on the named plane with a free face, and under uniaxial stress a bar along the named direction with free sides, both by linear elasticity. The values hold only for the printed form and its copies under the host's symmetry. Any form on an unlike site or along an unlike bond wasn't strained, though it can lie close in energy and have slopes of the other sign.", "notes": ["At the charge -2: In the search this pair lay above its separated parts at every Fermi level, so it isn't bound, and would last only while they can't move."], "host_crystal": {"space_group": "P2_1/c", "a_b_c_Å": {"HSE06": [5.127, 5.174, 5.302], "DD-r²SCAN": [5.102, 5.164, 5.274], "r²SCAN": [5.113, 5.182, 5.295]}, "β_in_HSE06_degrees": 99.6, "volume_per_atom_Å3": {"HSE06": 11.56, "DD-r²SCAN": 11.42, "r²SCAN": 11.53}, "bulk_modulus_GPa": {"HSE06": 209, "DD-r²SCAN": 202, "r²SCAN": 195}, "elastic_constants_in_HSE06_GPa": {"C11": 358, "C12": 180, "C13": 107, "C15": 45, "C22": 421, "C23": 174, "C25": -9, "C33": 305, "C35": 2, "C44": 97, "C46": -11, "C55": 101, "C66": 141}, "band_gap_eV": {"HSE06": 5.72, "DD-r²SCAN": 6.59, "r²SCAN": 4.59}, "gap_under_pressure_meV_per_GPa": {"HSE06": 0.4, "DD-r²SCAN": 7.8, "r²SCAN": 5.4}, "dipole_to_add_per_unit_charge_for_the_conduction_band_in_HSE06_eV": [0.9, 1.7, -2.1, 0.0, -2.7, 0.0]}, "states": [{"charge": 0, "net_spin_μB": 0, "structure_in_HSE06": {"point_group_within_0.1_Å": "1", "in_words": "One In has 6 O at 2.08 to 2.25 Å and 1 O at 2.42 Å, and lies 0.21 Å from a site of Hf, which in the perfect crystal has 7 neighbours at a mean 2.15 Å. One In has 6 O at 2.08 to 2.31 Å, and lies on a site of Hf, which in the perfect crystal has 7 neighbours at a mean 2.15 Å. One O lies between the sites, with 1 O at 1.46 Å, 1 In at 2.15 Å and 1 Hf at 2.23 Å. A site of O, which in the perfect crystal has 3 neighbours at a mean 2.08 Å, is empty, with 1 Hf at 2.16 Å and 2 In at 2.20 to 2.25 Å from its middle. The host's other largest moves are O by 0.57 Å.", "nearest_atoms_Å": ["In -0.74 -1.46 0.72", "In -0.24 0.95 -1.91", "O 0.47 0.27 1.07", "O 0.42 -0.22 2.44", "O -1.38 -2.85 -0.69", "O 1.52 1.90 -1.36", "O 1.11 -2.38 1.12", "O -0.92 2.39 -3.29", "O 0.94 -0.68 -2.49", "Hf 2.33 1.35 0.47", "O -1.71 -0.23 -0.84", "O -1.79 -2.87 2.02", "O -2.19 -0.17 1.86", "O -1.33 2.47 -0.59", "O -1.40 -0.21 -3.54"]}, "Bader_charges_and_volumes_in_HSE06": "In +2.04 e and 11.4 Å³; In +2.01 e and 11.8 Å³; O -0.73 e and 11.5 Å³; the perfect host's Hf +2.77 e and 9.8 Å³; the perfect host's O -1.39 e and 12.5 Å³", "elastic_dipole_eV": {"HSE06": [11.3, 6.9, 6.5, 3.3, 4.9, -0.7], "DD-r²SCAN": [11.6, 6.7, 6.8, 3.4, 4.8, -0.9], "r²SCAN": [12.1, 7.8, 6.7, 3.2, 4.9, -1.1]}, "relaxation_volume_Å3": {"HSE06": 5.8, "DD-r²SCAN": 6.1, "r²SCAN": 6.5}, "slopes_of_the_formation_energy": {"meV_per_%_of_biaxial_strain": {"(0 0 1)": {"HSE06": -105, "DD-r²SCAN": -104, "r²SCAN": -120}}, "meV_per_%_of_strain_under_uniaxial_stress": {"[1 0 0]": {"HSE06": -54, "DD-r²SCAN": -60, "r²SCAN": -59}}}}, {"charge": -2, "net_spin_μB": 0, "structure_in_HSE06": {"point_group_within_0.1_Å": "1", "in_words": "One In has 7 O at 2.10 to 2.43 Å, and lies on a site of Hf, which in the perfect crystal has 7 neighbours at a mean 2.15 Å. One In has 7 O at 2.10 to 2.40 Å, and lies on a site of Hf, which in the perfect crystal has 7 neighbours at a mean 2.15 Å.", "nearest_atoms_Å": ["In -0.21 1.46 1.30", "In 0.21 -1.45 -1.30", "O 1.57 0.39 1.62", "O 2.01 -0.41 -1.01", "O 0.94 3.04 0.53", "O 1.38 -3.05 -2.08", "O -0.97 0.07 -0.14", "O -0.48 -0.02 -2.79", "O 0.98 -2.19 0.63", "O 0.53 2.18 3.26", "O -1.85 2.63 2.29", "O -1.42 -2.65 -0.32", "O -1.38 -0.10 2.52", "O -0.99 -2.60 -3.03", "O -1.44 2.63 -0.44"]}, "Bader_charges_and_volumes_in_HSE06": "In +2.04 e and 11.0 Å³; In +2.05 e and 11.0 Å³", "elastic_dipole_eV": {"HSE06": [15.8, 6.9, 6.4, -0.2, 1.7, -0.1], "DD-r²SCAN": [16.2, 6.2, 7.7, -0.2, 1.5, -0.1], "r²SCAN": [16.3, 7.1, 7.6, -0.2, 1.7, -0.1]}, "relaxation_volume_Å3": {"HSE06": 7.6, "DD-r²SCAN": 8.6, "r²SCAN": 8.9}, "relaxation_volume_with_the_Fermi_level_at_the_conduction_band_Å3": {"HSE06": 7.5, "DD-r²SCAN": 6.1, "r²SCAN": 7.1}, "slopes_of_the_formation_energy": {"meV_per_%_of_biaxial_strain": {"(0 0 1)": {"HSE06": -161, "DD-r²SCAN": -147, "r²SCAN": -156}}, "meV_per_%_of_strain_under_uniaxial_stress": {"[1 0 0]": {"HSE06": -115, "DD-r²SCAN": -125, "r²SCAN": -120}}}}], "levels": [{"transition": "(0/-2)", "notes": ["These charges' lowest forms are different centres, on unlike sites, along unlike axes or with their parts exchanged. So this level and its shifts hold only if the defect can move from one to the other."], "above_the_valence_band_eV": {"HSE06": 1.3, "DD-r²SCAN": 1.65, "r²SCAN": 0.44}, "growth_of_its_distance_from_the_valence_band_meV_per_GPa": {"HSE06": 6, "DD-r²SCAN": 8, "r²SCAN": 8}, "growth_of_its_distance_from_the_conduction_band_meV_per_GPa": {"HSE06": -5, "DD-r²SCAN": 0, "r²SCAN": -2}}], "agreement_of_the_methods": "Each of the defect's volumes and slopes has 3 methods. Of the 9 that aren't close to zero, they agree on every sign, and their range is a median 14% of the largest size. They agree on the order of the charges' volumes.", "series_in_HSE06": {"hydrostatic_pressure": {"volume_change_%": [-1.5, 0.0, 1.5], "pressure_GPa": [3.05, 0.0, -3.16], "band_gap_eV": [5.732, 5.718, 5.723], "charge_0": {"change_in_formation_energy_meV": [122, 0, -108], "mean_distance_from_In_to_its_6_nearest_O_Å": [2.157, 2.167, 2.178]}, "charge_-2": {"change_in_formation_energy_meV": [161, 0, -140], "mean_distance_from_In_to_its_6_nearest_O_Å": [2.176, 2.184, 2.194]}, "(0/-2)_between_different_centres_above_the_valence_band_eV": [1.325, 1.305, 1.289]}, "biaxial_strain_on_(0 0 1)": {"strain_%": [-2.0, -1.0, 0.0, 1.0, 2.0], "stress_GPa": [-8.91, -4.41, 0.0, 4.24, 8.28], "volume_change_per_unit_strain": 1.08, "band_gap_eV": [5.882, 5.782, 5.718, 5.67, 5.63], "rise_of_the_valence_top_beyond_its_mean_slope_meV": [-37, -8, 0, -7, -28], "charge_0": {"change_in_formation_energy_meV": [180, 98, 0, -112, -234], "mean_distance_from_In_to_its_6_nearest_O_Å": [2.146, 2.156, 2.167, 2.178, 2.189]}, "charge_-2": {"change_in_formation_energy_meV": [354, 167, 0, -154, -298], "mean_distance_from_In_to_its_6_nearest_O_Å": [2.158, 2.171, 2.184, 2.199, 2.212]}, "(0/-2)_between_different_centres_above_the_valence_band_eV": [1.392, 1.339, 1.305, 1.284, 1.273]}, "uniaxial_stress_along_[1 0 0]": {"strain_%": [-1.0, 0.0, 1.0], "stress_GPa": [-2.48, 0.0, 2.59], "volume_change_per_unit_strain": 0.49, "band_gap_eV": [5.737, 5.718, 5.7], "charge_0": {"change_in_formation_energy_meV": [54, 0, -54], "mean_distance_from_In_to_its_6_nearest_O_Å": [2.164, 2.167, 2.171]}, "charge_-2": {"change_in_formation_energy_meV": [114, 0, -116], "mean_distance_from_In_to_its_6_nearest_O_Å": [2.183, 2.184, 2.188]}, "(0/-2)_between_different_centres_above_the_valence_band_eV": [1.335, 1.305, 1.274]}}, "run_times": ["HSE06 relaxation and search for lower states of the perfect supercell, in the DFT code (144 atoms): 42 s on one H200.", "HSE06 relaxation and search for lower states, in the DFT code, 2 runs (144 atoms): 46 to 52 s each on one H100.", "HSE06 relaxations and searches for lower states under strain of the perfect supercell, in the DFT code, 2 runs (144 atoms): 76 to 92 s each on one H200.", "HSE06 relaxations and searches for lower states under strain of the perfect supercell, in the DFT code (144 atoms): 138 s on one H100.", "HSE06 relaxations and searches for lower states under strain, in the DFT code, 2 runs (144 atoms): 287 to 312 s each on one H100.", "DD-r²SCAN relaxation and search for lower states of the perfect supercell, in the DFT code (144 atoms): 56 s on one H200.", "DD-r²SCAN relaxation and search for lower states, in the DFT code, 2 runs (144 atoms): 54 to 59 s each on one H100.", "r²SCAN relaxation and search for lower states of the perfect supercell, in the DFT code (144 atoms): 178 s on 16 vCPUs (AMD EPYC).", "r²SCAN relaxation and search for lower states, in the DFT code, 2 runs (144 atoms): 255 to 287 s each on 16 vCPUs (AMD EPYC 9755, Intel Xeon 6975P-C)."]}